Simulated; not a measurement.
{"property": "binding of a point defect to a dislocation", "host": "Nb", "host_structure": "bcc", "dislocation": "1/2⟨111⟩ screw dislocation", "burgers_vector": "1/2⟨111⟩, 2.83 Å long", "line": "⟨111⟩", "defect": "Pd in place of Nb", "series": ["Substitutes for Nb, and its vacancy, at the 1/2⟨111⟩ screw dislocation in Nb, by defect", "Pd in place of Nb at the dislocations of Nb, by dislocation", "Substitutional Pd at the 1/2⟨111⟩ screw dislocation in bcc elements, by host"], "definition": "The defect's energy in the perfect crystal less that at its best place found at the core, each over the same cell without it, so that a positive value means attraction. The defect is defined by the atoms added and removed, and may take any shape.", "cell": "A periodic cell of 405 atoms, 8.5 Å long along the line, has two straight dislocations of opposite sign. Each lies 20 Å from the nearest other, and the cell was strained to cancel its mean normal stresses across the line, which leaves shear stresses of up to 0.1 GPa. One dislocation takes the defect.", "method": "Plane-wave PAW DFT in our DFT code, at 0 K, with no vibrations or spin–orbit coupling. Every run has a cutoff of 330 eV (the middle of its fade, and below the program's default for many elements) and Gaussian smearing of 0.25 eV. PBEsol relaxed the structures, at its own lattice. The values in r²SCAN and RPBE are single points on those, scaled to each one's own volume. Each supercell's energy follows our DFT code's search for lower electronic states, magnetic ones included. The reference is a perfect supercell of 216 atoms with the same length along the line. Forces are under 0.02 eV/Å, with the atoms over 11 Å across the line from the defect held, on a 1×1×2 k-mesh that is shifted by a quarter step. Half-shifted meshes of 2×2×7 and 3×3×7 in the two cells, run from the same moments with no new search, change PBEsol's binding by +0.03 eV, which is added to each method's value. They also decide between places within 0.08 eV.", "search": "At the core the learned potential PET-MAD made 31 relaxations, from unlike sites and from random leaps. DFT relaxed 5 structures: the lowest of those and some sites picked for their strain or bonding. The perfect crystal was searched likewise, with 1 in DFT.", "known_errors": "This kind of calculation narrowly missed its check against measurements. r²SCAN gave 9 of 13 bindings within a factor of 1.5 (median error 18%), while H in Al, N in Fe, O in Ta and Ag in Al were 36 to 70% too weak. Differences between like cases had 13 of 16 signs right, but a median error of 53%, where 50% was allowed. That covers only the hosts Al, Fe, Ni, Cu, Ag, Ta and W. In a test with embedded-atom potentials, this cell bound a vacancy 1% more strongly in W and 7% more strongly in Fe than a cell over twice as wide. In 5 DFT repeats, a line at least half as long again changed the binding by 0.015 eV (3%) on average. In 11 random cases, a search twice as wide and from another seed changed none by over 0.03 eV (3%). On nine bindings in Al, Cu, Mo and W, eight of them in smaller cells, r²SCAN in VASP differed by 0.012 eV (2%) on average, and by at most 0.035 eV (9%). On 27 in Al, Nb and Ta it differed by 0.029 eV (4%) on average, and most for Fe, whose moments differed too: by 0.12 eV (14%) in Ta, and by 0.23 eV in Nb, where our DFT code found no binding. In 58 tests of r²SCAN, PBEsol and RPBE on small cells, these settings gave forces within 0.5% of those at 600 eV with the default cores.", "doubts": ["Some of these results are doubtful; see the notes after them."], "binding_energy_eV": {"PBEsol": -0.09, "r²SCAN": -0.07, "RPBE": -0.07}, "agreement": "All find repulsion. They span 0.02 eV, or 26% of their mean size.", "by_place": {"about": "PBEsol's binding at each unlike place that it relaxed, on the relaxations' mesh, plus the finer meshes' change of the best place's binding. So the other rows can be 0.1 eV off.", "columns": ["x from the core's middle (Å)", "y", "the clean site's volume (% over the crystal's)", "nearest atoms", "binding (eV)"], "rows": [[1.5, 8.8, -0.6, "14 Nb at 2.77–3.32 Å", -0.09], [9.7, -9.7, 0.1, "14 Nb at 2.82–3.27 Å", 0.0, "between the dislocations"], [-5.3, -2.9, 0.3, "14 Nb at 2.79–3.35 Å", -0.17], [-1.2, -0.6, 2.8, "12 Nb at 2.74–3.35 Å", -0.21], [-2.6, 1.8, 0.8, "12 Nb at 2.71–3.23 Å", -0.22]]}, "structures_in_PBEsol": {"about": "Of the main states. Atoms are given in Å from the guest, with z along the line, and at the core y normal to {110}. The crystal's nearest neighbours are 2.83 Å apart. A Löwdin charge depends on its basis, and suits only a comparison of the two places.", "clean_core": {"atoms_unlike_the_crystal's_by_common_neighbour_analysis_in_2.83_ang_of_line": {"other": 3}}, "at_the_core": {"ang_from_the_core's_middle": 8.9, "clean_site's_Voronoi_volume_percent_over_the_crystal's": -0.6, "nearest_atoms": "14 Nb at 2.77–3.32 Å", "ang_off_its_site": 0.01, "host_atoms_that_moved_over_0.3_bonds": 0, "Lowdin_charge_e": 0.33, "moment_added_to_the_cell_muB": 0.0, "atoms": ["Pd 0.00 0.00 0.00", "Nb 2.65 0.00 0.82", "Nb -2.66 0.01 -0.80", "Nb 0.00 0.00 -2.82", "Nb -0.01 0.00 2.82", "Nb 1.30 2.34 -1.02", "Nb -1.31 2.33 1.02", "Nb -1.31 -2.33 1.03", "Nb 1.31 -2.34 -1.04", "Nb -1.31 -2.31 -1.79", "Nb 1.30 -2.32 1.79", "Nb 1.30 2.32 1.81", "Nb -1.31 2.32 -1.81", "Nb 2.61 0.00 -2.02", "Nb -2.62 0.00 2.04"]}, "in_the_perfect_crystal": {"nearest_atoms": "14 Nb at 2.83–3.25 Å", "ang_off_its_site": 0.0, "host_atoms_that_moved_over_0.3_bonds": 0, "Lowdin_charge_e": 0.33, "moment_added_to_the_cell_muB": 0.0, "atoms": ["Pd 0.00 0.00 0.00", "Nb 0.00 0.00 2.83", "Nb 0.00 0.00 -2.83", "Nb -2.68 0.00 -0.95", "Nb 2.68 0.00 0.95", "Nb -1.34 -2.32 0.95", "Nb 1.34 -2.32 -0.95", "Nb 1.34 2.32 -0.95", "Nb -1.34 2.32 0.95", "Nb -1.33 -2.30 -1.88", "Nb 1.33 2.30 1.88", "Nb -2.65 0.00 1.88", "Nb 1.33 -2.30 1.88", "Nb 2.65 0.00 -1.88", "Nb -1.33 2.30 -1.88"]}}, "notes_on_the_results": {"doubts": ["The defect is hardly bound or is repelled, so the value is only that of the best place tried, 9 Å from the core's middle, and would tend to zero farther out."]}, "run_times": ["PBEsol relaxation of the host alone in the dipole's cell, with a search for lower electronic states, in our DFT code (405 atoms): 86 s on one H200.", "a search of a defect's sites and shapes, with the learned potential PET-MAD, 2 runs (216 to 405 atoms): 55 to 101 s each on 16 vCPUs (AMD EPYC, Intel Xeon).", "PBEsol relaxation of the defect in the dipole's cell, with a search for lower electronic states, in our DFT code, 5 runs (405 atoms): 80 to 81 s each on one H100.", "PBEsol single point of the host alone in the dipole's cell, on a finer mesh, in our DFT code (405 atoms): 27 s on one H200.", "PBEsol single point of the defect in the dipole's cell, on a finer mesh, in our DFT code (405 atoms): 32 s on one H100.", "r²SCAN single point of the defect in the dipole's cell, with a search for lower electronic states, in our DFT code (405 atoms): 128 s on one H100.", "r²SCAN single point of the host alone in the dipole's cell, with a search for lower electronic states, in our DFT code (405 atoms): 124 s on one H100.", "RPBE single point of the defect in the dipole's cell, with a search for lower electronic states, in our DFT code (405 atoms): 73 s on one H100.", "RPBE single point of the host alone in the dipole's cell, with a search for lower electronic states, in our DFT code (405 atoms): 76 s on one H200.", "PBEsol relaxation of the host alone in the perfect supercell, with a search for lower electronic states, in our DFT code (216 atoms): 707 s on 16 vCPUs (AMD EPYC).", "PBEsol relaxation of the defect in the perfect supercell, with a search for lower electronic states, in our DFT code (216 atoms): 28 s on one H100.", "PBEsol single point of the host alone in the perfect supercell, on a finer mesh, in our DFT code (216 atoms): 22 s on one H200.", "PBEsol single point of the defect in the perfect supercell, on a finer mesh, in our DFT code (216 atoms): 22 s on one H100.", "r²SCAN single point of the defect in the perfect supercell, with a search for lower electronic states, in our DFT code (216 atoms): 42 s on one H100.", "r²SCAN single point of the host alone in the perfect supercell, with a search for lower electronic states, in our DFT code (216 atoms): 1,597 s on 16 vCPUs (AMD EPYC).", "RPBE single point of the defect in the perfect supercell, with a search for lower electronic states, in our DFT code (216 atoms): 27 s on one H100.", "RPBE single point of the host alone in the perfect supercell, with a search for lower electronic states, in our DFT code (216 atoms): 891 s on 16 vCPUs (AMD EPYC)."]}